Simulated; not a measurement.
{"material": "Cmmm Nb₅B₆(010) on P-31m Li₂ZrF₆(10-11)", "family": "metals on semiconductors and insulators", "design": {"substrate": "Li2ZrF6", "film": "Nb5B6", "fit": 1}, "method": "One abrupt interface between two stoichiometric slabs in vacuum, at 0 K, with the film strained to the substrate. Indices are on the axes of each space group's standard setting. Each crystal was relaxed beforehand in r²SCAN+rVV10 in VASP. The learned potential PET-MAD ranked its faces and endings, and with D3 chose the arrangement, and but for magnetic metals and some other magnets set the film's thinning and inner displacements and each slab's far face, which DFT holds as they are. r²SCAN+rVV10 in our DFT code (PAW, 480 eV, dipole correction) relaxed up to 6 Å on each side of the interface, and the same atoms of each slab alone, for up to three pairs of endings. The values are those of the pair with the highest work of separation less the cost of its two cuts, which is the potential's less what the bare slabs gain in DFT. Band edges are those of the unstrained bulk crystals in HSE06, plus any spin–orbit shift from r²SCAN in VASP, lined up by the atoms' potentials in each slab's middle, and followed to the interface along any field there.", "check_against_measurements": {"summary": "The barriers were compared with published measurements on 249 pairs, whatever face was measured and with a pair's two barriers related by its measured gap, and were 0.45 eV off for electrons and 0.53 for holes (root mean square), with the largest misses on wide gaps. Their differences between two substrates under one metal beat predicting none, though for electrons only narrowly without the gaps of over 5 eV, but those between two metals on one substrate didn't: they were 0.44 eV off against 0.38, though 70% of those measured at 0.2 eV or more had the right sign. The works were compared with those of 62 pairs, mostly from liquid drops on ceramics or glass and then raised by 28% (the median by which the solid metals' calculated surface energies exceed their liquids' measured surface tensions), and were 0.76 J/m² too high on average, most of all on nitrides, SiC and diamond, and their differences were worse than predicting none (1.04 against 0.54 J/m²). The dipole is unchecked. Where two metals' barriers were calculated to differ by 0.65 eV or more, the measured difference was typically a third of that, so a ranking of metals is the calculation's, and may not hold in real contacts. The 25 electron barriers that were calculated at 0.6 eV or less, with 1.5 eV or more for holes, were 0.5 eV too low on average. About a fifth of the library was added after this comparison: most of its magnets, ordered alloys and semimetals, every crystal of over 24 atoms, and those with Pr, Nd or a noble gas. Eleven electron barriers with those metals, seven of them Cr's, were then 0.77 eV off, or 0.43 without Cr on BN, which was 2.2 eV too low. Three more were stopped unfinished.", "properties": {"electron barrier": {"bar": "missed, with an error in a change of substrate of 0.63 eV, against a bar of 0.40 and 1.31 for predicting no change", "least_change_taken_as_resolved": "0.65 eV"}, "hole barrier": {"bar": "missed, with an error in a change of substrate of 0.80 eV, against a bar of 0.40 and 1.71 for predicting no change", "least_change_taken_as_resolved": "0.8 eV"}}, "failed": {"a barrier's change between two metals on one substrate": "an error of 0.44 eV, against a bar of 0.40 and 0.38 for predicting no change", "work of separation": "an error in a change of 1.04 J/m², against a bar of 0.45 and 0.54 for predicting no change"}}, "known_limit": "Against measurements of liquid metals on crystals with a gap, this method's works of separation did worse than predicting no change. They are those of ideal, clean faces, and can be many times the measured ones, above all on diamond, SiC and nitrides.", "warnings": ["Nothing tests how far the two crystals would react in time, or whether this interface could be grown. Other faces, endings or oxygen contents can give very different values."], "caution": "Some of these results are doubtful; see the notes after them.", "substrate": {"formula": "Li2ZrF6", "space_group": "P-31m", "lattice_lengths_A": [4.905, 4.905, 4.611], "face": "(10-11)", "cells_in_the_ending": 1, "outer_planes_before_relaxing": "F, LiF at 1.2 Å, ZrF at 1.7 Å, LiF at 2.2 Å", "on_the_relaxed_bare_face": "each element's outermost atom lies at a depth of 0.0 Å for F, 1.5 Å for Li and 1.7 Å for Zr", "hse06_gap_eV": 8.98, "r2scan_rvv10_gap_without_spin_orbit_coupling_eV": 7.45, "spin_orbit_coupling_included": true, "bare_ionisation_energy_eV": 11.69, "bare_electron_affinity_eV": 2.71}, "film": {"formula": "Nb5B6", "space_group": "Cmmm", "lattice_lengths_A": [3.152, 22.757, 3.299], "face": "(010)", "cells_in_the_ending": 1, "outer_planes_before_relaxing": "Nb, B at 0.7 Å, B at 1.8 Å, Nb at 2.5 Å", "on_the_relaxed_bare_face": "each element's outermost atom lies at a depth of 0.0 Å for Nb and 0.8 Å for B", "note": "The lattice lengths are the unstrained crystal's, and the bare levels the strained film's.", "bare_work_function_eV": 4.15}, "fit": "6 cells of Nb₅B₆(010) on 2 of Li₂ZrF₆(10-11), with [001] along [11-2-3], in 61.5 Å² and 240 atoms; the film is strained by +2.2% and −3.6% in the plane and +0.4% along its normal", "values": {"electron_barrier_eV": 1.51, "hole_barrier_eV": 7.48, "work_of_separation_J_per_m2": 1.17, "shortest_distance_across_A": 2.03, "interface_dipole_eV": -0.07}, "standard_errors": {}, "definitions": {"electron_barrier_eV": "The substrate's conduction edge less the Fermi level.", "hole_barrier_eV": "The Fermi level less the substrate's valence edge.", "work_of_separation_J_per_m2": "The energy to part the interface into two relaxed slabs, with the film still strained.", "shortest_distance_across_A": "The shortest distance between an atom of the substrate and one of the film.", "interface_dipole_eV": "How far joining raises the film's levels against the substrate's, from where a common vacuum level puts them."}, "search": ["the learned potential PET-MAD, with D3's dispersion, relaxed 32 placings of 2 pairs of endings, and has a work of separation of 0.92 J/m² for this one", "Li₂ZrF₆ ends, before relaxing and in one cell of its face, in F, LiF at 1.2 Å, ZrF at 1.7 Å, LiF at 2.2 Å", "Nb₅B₆ ends, before relaxing and in one cell of its face, in Nb, B at 0.7 Å, B at 1.8 Å, Nb at 2.5 Å"], "other_endings": ["in the same DFT with Nb₅B₆ ending in Nb, B at 0.7 Å, B at 1.7 Å, Nb at 2.6 Å, which ranks 0.47 J/m² behind: electron barrier 1.05 eV, hole barrier 7.94 eV, dipole +0.39 eV and work of separation 0.68 J/m², with a bare work function of 4.15 eV for Nb₅B₆ and Nb–F nearest across (its joined cell's furthest atom, of F, moved 1.70 Å; less sure, for a rearranged joined cell)"], "bonding": "shortest distance across 2.03 Å (Nb–F, the film's atom first); contacts within 1.17 times their covalent radii and 0.7 Å of both atoms' shortest: Nb–F 9.8 per nm² at 2.03–2.29 Å, B–Zr 1.6 per nm² at 2.63 Å", "structure": {"cell_A": [[-2.453, 6.269, 0.0], [-7.358, -6.269, 0.0], [0.0, 0.0, 56.0]], "symbols": "F F Li F Zr F Li F F F F Li F Zr F Li F F F F Li F Zr F Li F F F F Li F Zr F Li F F F F Li F Zr F Li F F F F Li F Zr F Li F F F F Li F Zr F Li F F F F Li F Zr F Li F F F F Li F Zr F Li F F F F Li F Zr F Li F F F F Li F Zr F Li F F F F Li F Zr F Li F F Nb B B Nb B B Nb Nb B B Nb Nb B B Nb B B Nb Nb B B Nb Nb B B Nb B B Nb Nb B B Nb Nb B B Nb B B Nb Nb B B Nb Nb B B Nb B B Nb Nb B B Nb Nb B B Nb B B Nb Nb B B Nb Nb B B Nb B B Nb Nb B B Nb Nb B B Nb B B Nb Nb B B Nb Nb B B Nb B B Nb Nb B B Nb Nb B B Nb B B Nb Nb B B Nb Nb B B Nb B B Nb Nb B B Nb Nb B B Nb B B Nb Nb B B Nb", "substrate_atoms": 108, "positions_from_the_learned_potential_A": [[-6.55, -0.45, 7.04], [-4.08, 0.86, 8.02], [-7.49, -3.92, 8.53], [-8.24, -2.08, 8.54], [-7.43, -0.2, 8.71], [-1.76, 1.7, 9.02], [-2.43, 3.48, 9.53], [-5.78, -1.05, 9.62], [-6.56, -3.59, 10.16], [-8.18, -0.12, 10.65], [-1.63, 3.6, 11.22], [-2.46, 5.43, 11.42], [-0.81, 0.92, 11.75], [-7.34, -3.52, 12.04], [-6.52, -1.7, 12.24], [-2.46, 0.07, 12.47], [-3.27, 1.84, 12.81], [-8.99, -0.76, 13.29], [-8.18, -3.46, 13.87], [-1.64, 0.2, 14.33], [-2.45, 1.98, 14.62], [-3.27, 3.76, 14.9], [-2.45, 5.6, 15.14], [-4.09, 1.16, 15.38], [-7.36, -3.33, 15.66], [-8.17, -1.55, 15.95], [-1.63, 2.12, 16.42], [-5.72, -0.59, 16.99], [-6.54, -3.19, 17.46], [-7.36, -1.41, 17.74], [-3.27, 0.37, 18.03], [-2.45, 2.21, 18.26], [-1.63, 4.04, 18.5], [-2.45, 5.82, 18.79], [-0.82, 1.33, 19.07], [-6.54, -1.27, 19.54], [-3.27, 2.29, 20.11], [-9.0, -0.27, 20.69], [-7.39, -4.77, 20.75], [-8.12, -3.04, 21.22], [-7.34, -1.18, 21.37], [-1.58, 0.63, 21.65], [-2.36, 2.41, 21.9], [-5.72, -2.05, 22.22], [-4.03, 1.58, 22.49], [-8.1, -1.14, 23.32], [-1.68, 2.48, 23.76], [-2.42, 4.33, 23.95], [-5.65, -0.13, 24.36], [-7.68, -4.37, 25.25], [-6.82, -2.38, 25.76], [-7.37, -0.54, 24.97], [-3.25, 0.81, 25.22], [-1.9, 3.18, 26.01], [-1.64, -0.45, 7.04], [-6.53, -5.4, 8.02], [-5.04, 2.35, 8.53], [-3.33, -2.08, 8.54], [-2.53, -0.2, 8.71], [-6.66, 1.7, 9.02], [-4.88, -2.79, 9.53], [-3.33, 5.22, 9.62], [-4.11, 2.68, 10.16], [-3.28, -0.12, 10.65], [-4.09, -2.67, 11.22], [-4.91, -0.84, 11.42], [-5.71, 0.92, 11.75], [-4.89, 2.74, 12.04], [-4.07, 4.57, 12.24], [-7.37, 0.07, 12.47], [-5.72, -4.43, 12.81], [-4.09, -0.76, 13.29], [-5.72, 2.8, 13.87], [-6.54, 0.2, 14.33], [-7.36, 1.98, 14.62], [-5.72, -2.51, 14.9], [-4.91, -0.67, 15.14], [-6.54, -5.1, 15.38], [-4.91, 2.94, 15.66], [-3.27, -1.55, 15.95], [-6.54, 2.12, 16.42], [-0.82, -0.59, 16.99], [-4.09, 3.08, 17.46], [-2.45, -1.41, 17.74], [-8.18, 0.37, 18.03], [-4.91, -4.06, 18.26], [-4.09, -2.23, 18.5], [-4.91, -0.45, 18.79], [-5.72, 1.33, 19.07], [-1.63, -1.27, 19.54], [-5.72, -3.98, 20.11], [-4.1, -0.33, 20.62], [-4.9, 1.51, 20.75], [-5.72, 3.26, 21.21], [-2.44, -1.18, 21.35], [-6.58, 0.66, 21.73], [-4.93, -3.83, 21.96], [-3.27, 4.22, 22.24], [-6.5, -4.25, 23.64], [-3.24, -1.05, 23.26], [-6.45, 2.66, 23.72], [-4.87, -1.88, 23.84], [-0.63, -0.06, 24.63], [-4.76, 1.74, 24.31], [-4.11, 3.61, 24.72], [-2.29, -0.79, 24.94], [-8.16, 0.96, 25.84], [-5.65, 1.93, 26.11], [-7.65, -4.29, 48.96], [-6.83, -2.21, 48.25], [-8.26, -2.73, 47.32], [-6.22, -3.77, 46.42], [-8.26, -2.73, 45.51], [-2.33, 3.02, 44.56], [-7.65, -4.29, 43.83], [-6.83, -2.2, 41.99], [-7.65, -4.29, 41.23], [-1.72, 1.45, 40.21], [-8.26, -2.73, 39.45], [-6.21, -3.77, 37.61], [-8.26, -2.73, 36.88], [-6.83, -2.2, 35.92], [-7.64, -4.29, 35.01], [-2.33, 3.02, 34.11], [-8.26, -2.73, 33.15], [-6.22, -3.77, 32.43], [-8.25, -2.71, 30.55], [-6.22, -3.77, 29.78], [-7.65, -4.27, 28.87], [-6.76, -2.23, 27.99], [-8.87, -1.16, 48.96], [-8.05, 0.93, 48.25], [-7.03, -5.86, 47.32], [-7.44, -0.64, 46.42], [-7.03, -5.86, 45.51], [-1.11, -0.11, 44.56], [-8.87, -1.16, 43.83], [-8.05, 0.93, 41.99], [-8.87, -1.16, 41.23], [-2.94, 4.59, 40.21], [-7.03, -5.86, 39.45], [-7.44, -0.64, 37.61], [-7.03, -5.86, 36.88], [-8.05, 0.93, 35.92], [-8.87, -1.16, 35.01], [-1.1, -0.11, 34.11], [-7.03, -5.86, 33.15], [-7.44, -0.64, 32.43], [-7.03, -5.87, 30.56], [-7.45, -0.64, 29.74], [-8.87, -1.17, 28.8], [-8.15, 0.94, 27.97], [-3.15, 0.93, 48.96], [-2.33, 3.02, 48.25], [-3.76, 2.5, 47.32], [-1.72, 1.45, 46.42], [-3.76, 2.5, 45.51], [-5.19, 1.98, 44.56], [-3.15, 0.93, 43.83], [-2.33, 3.02, 41.99], [-3.15, 0.93, 41.23], [-4.58, 0.41, 40.21], [-3.76, 2.5, 39.45], [-1.72, 1.45, 37.61], [-3.76, 2.5, 36.88], [-2.33, 3.02, 35.92], [-3.15, 0.93, 35.01], [-5.19, 1.98, 34.11], [-3.76, 2.5, 33.15], [-1.72, 1.45, 32.43], [-3.76, 2.5, 30.59], [-1.72, 1.47, 29.81], [-3.15, 0.94, 28.85], [-2.31, 2.98, 28.03], [-4.38, 4.07, 48.96], [-1.11, -0.12, 48.25], [-2.54, -0.64, 47.32], [-2.95, 4.59, 46.42], [-2.54, -0.64, 45.51], [-3.97, -1.16, 44.56], [-4.38, 4.07, 43.83], [-1.11, -0.11, 41.99], [-4.38, 4.07, 41.23], [-3.35, -2.73, 40.21], [-2.54, -0.64, 39.45], [-2.94, 4.59, 37.61], [-2.54, -0.64, 36.88], [-1.1, -0.11, 35.92], [-4.37, 4.06, 35.01], [-3.97, -1.16, 34.11], [-2.54, -0.64, 33.15], [-2.94, 4.59, 32.43], [-2.53, -0.64, 30.58], [-2.93, 4.57, 29.77], [-4.36, 4.05, 28.83], [-1.12, -0.07, 28.1], [-6.01, -0.11, 48.96], [-5.19, 1.97, 48.25], [-6.62, 1.45, 47.32], [-4.58, 0.41, 46.42], [-6.63, 1.45, 45.51], [-8.06, 0.93, 44.56], [-6.01, -0.11, 43.83], [-5.19, 1.98, 41.99], [-6.01, -0.11, 41.23], [-7.44, -0.64, 40.21], [-6.62, 1.45, 39.45], [-4.58, 0.41, 37.61], [-6.62, 1.45, 36.88], [-5.19, 1.98, 35.92], [-6.01, -0.11, 35.01], [-8.05, 0.93, 34.11], [-6.62, 1.45, 33.15], [-4.58, 0.41, 32.43], [-6.63, 1.44, 30.56], [-4.59, 0.41, 29.81], [-6.02, -0.11, 28.81], [-5.19, 1.98, 28.12], [-4.79, -3.25, 48.96], [-3.97, -1.16, 48.25], [-5.4, -1.68, 47.32], [-3.35, -2.73, 46.42], [-5.4, -1.68, 45.51], [-6.83, -2.2, 44.56], [-4.78, -3.25, 43.83], [-3.97, -1.16, 41.99], [-4.78, -3.25, 41.23], [-6.21, -3.77, 40.21], [-5.4, -1.68, 39.45], [-3.35, -2.73, 37.61], [-5.4, -1.68, 36.88], [-3.97, -1.16, 35.92], [-4.78, -3.25, 35.01], [-6.83, -2.2, 34.11], [-5.4, -1.68, 33.15], [-3.36, -2.72, 32.43], [-5.4, -1.68, 30.56], [-3.35, -2.73, 29.81], [-4.79, -3.26, 28.83], [-3.96, -1.16, 28.14]], "relaxed_positions_A": [[-6.55, -0.45, 7.04], [-4.08, 0.86, 8.02], [-7.49, -3.92, 8.53], [-8.24, -2.08, 8.54], [-7.43, -0.2, 8.71], [-1.76, 1.7, 9.02], [-2.43, 3.48, 9.53], [-5.78, -1.05, 9.62], [-6.56, -3.59, 10.16], [-8.18, -0.12, 10.65], [-1.63, 3.6, 11.22], [-2.46, 5.43, 11.42], [-0.81, 0.92, 11.75], [-7.34, -3.52, 12.04], [-6.52, -1.7, 12.24], [-2.46, 0.07, 12.47], [-3.27, 1.84, 12.81], [-8.99, -0.76, 13.29], [-8.18, -3.46, 13.87], [-1.64, 0.2, 14.33], [-2.45, 1.98, 14.62], [-3.27, 3.76, 14.9], [-2.45, 5.6, 15.14], [-4.09, 1.16, 15.38], [-7.36, -3.33, 15.66], [-8.17, -1.55, 15.95], [-1.63, 2.12, 16.42], [-5.72, -0.59, 16.99], [-6.54, -3.19, 17.46], [-7.36, -1.41, 17.74], [-3.27, 0.37, 18.03], [-2.45, 2.21, 18.26], [-1.63, 4.04, 18.5], [-2.45, 5.82, 18.79], [-0.82, 1.33, 19.07], [-6.54, -1.27, 19.54], [-3.27, 2.29, 20.11], [-8.91, -0.32, 20.68], [-7.37, -4.84, 20.81], [-8.1, -3.07, 21.29], [-7.26, -1.24, 21.44], [-1.59, 0.65, 21.62], [-2.46, 2.45, 21.79], [-5.7, -2.07, 22.39], [-4.03, 1.69, 22.51], [-8.05, -1.15, 23.38], [-2.56, 1.14, 24.58], [-2.16, 4.55, 24.48], [-5.36, -0.0, 24.4], [-7.1, -4.36, 25.87], [-6.21, -2.33, 25.66], [-6.97, -0.7, 24.89], [-3.54, -1.36, 25.81], [-1.43, 3.27, 25.64], [-1.64, -0.45, 7.04], [-6.53, -5.4, 8.02], [-5.04, 2.35, 8.53], [-3.33, -2.08, 8.54], [-2.53, -0.2, 8.71], [-6.66, 1.7, 9.02], [-4.88, -2.79, 9.53], [-3.33, 5.22, 9.62], [-4.11, 2.68, 10.16], [-3.28, -0.12, 10.65], [-4.09, -2.67, 11.22], [-4.91, -0.84, 11.42], [-5.71, 0.92, 11.75], [-4.89, 2.74, 12.04], [-4.07, 4.57, 12.24], [-7.37, 0.07, 12.47], [-5.72, -4.43, 12.81], [-4.09, -0.76, 13.29], [-5.72, 2.8, 13.87], [-6.54, 0.2, 14.33], [-7.36, 1.98, 14.62], [-5.72, -2.51, 14.9], [-4.91, -0.67, 15.14], [-6.54, -5.1, 15.38], [-4.91, 2.94, 15.66], [-3.27, -1.55, 15.95], [-6.54, 2.12, 16.42], [-0.82, -0.59, 16.99], [-4.09, 3.08, 17.46], [-2.45, -1.41, 17.74], [-8.18, 0.37, 18.03], [-4.91, -4.06, 18.26], [-4.09, -2.23, 18.5], [-4.91, -0.45, 18.79], [-5.72, 1.33, 19.07], [-1.63, -1.27, 19.54], [-5.72, -3.98, 20.11], [-4.12, -0.31, 20.61], [-5.0, 1.52, 20.89], [-5.72, 3.28, 21.1], [-2.45, -1.2, 21.37], [-6.63, 0.64, 21.79], [-5.17, -4.01, 22.61], [-3.21, 4.26, 22.13], [-6.69, -4.36, 23.75], [-3.16, -1.03, 23.23], [-6.22, 2.66, 23.74], [-4.55, -1.89, 24.26], [-0.45, -0.19, 25.6], [-4.45, 1.82, 24.47], [-3.83, 3.75, 24.6], [-2.15, -0.67, 24.81], [-7.73, 0.74, 25.73], [-5.64, 2.2, 26.07], [-7.18, -4.34, 48.81], [-6.36, -2.25, 48.1], [-7.79, -2.77, 47.16], [-5.75, -3.81, 46.26], [-7.79, -2.77, 45.35], [-1.86, 2.98, 44.4], [-7.18, -4.33, 43.67], [-6.36, -2.25, 41.84], [-7.18, -4.33, 41.07], [-1.25, 1.41, 40.05], [-7.79, -2.77, 39.29], [-5.74, -3.81, 37.45], [-7.79, -2.77, 36.72], [-6.36, -2.25, 35.76], [-7.17, -4.34, 34.85], [-1.86, 2.98, 33.95], [-7.79, -2.77, 32.99], [-5.75, -3.81, 32.25], [-7.79, -2.78, 30.37], [-5.75, -3.82, 29.61], [-7.18, -4.33, 28.5], [-6.29, -2.24, 27.91], [-8.4, -1.2, 48.81], [-7.58, 0.89, 48.1], [-6.56, -5.9, 47.16], [-6.97, -0.68, 46.26], [-6.56, -5.9, 45.35], [-0.64, -0.16, 44.4], [-8.4, -1.2, 43.67], [-7.58, 0.89, 41.84], [-8.4, -1.2, 41.07], [-2.47, 4.55, 40.05], [-6.56, -5.9, 39.29], [-6.97, -0.68, 37.45], [-6.56, -5.9, 36.72], [-7.58, 0.89, 35.76], [-8.4, -1.2, 34.85], [-0.63, -0.16, 33.95], [-6.56, -5.9, 32.99], [-6.98, -0.68, 32.26], [-6.57, -5.9, 30.37], [-6.97, -0.68, 29.61], [-8.39, -1.21, 28.59], [-7.57, 0.9, 27.9], [-2.68, 0.89, 48.81], [-1.86, 2.98, 48.1], [-3.29, 2.45, 47.16], [-1.25, 1.41, 46.26], [-3.29, 2.46, 45.35], [-4.72, 1.93, 44.4], [-2.68, 0.89, 43.67], [-1.86, 2.98, 41.84], [-2.68, 0.89, 41.07], [-4.11, 0.37, 40.05], [-3.29, 2.46, 39.29], [-1.25, 1.41, 37.45], [-3.29, 2.46, 36.72], [-1.86, 2.98, 35.76], [-2.68, 0.89, 34.85], [-4.72, 1.93, 33.95], [-3.29, 2.46, 32.99], [-1.24, 1.41, 32.26], [-3.29, 2.47, 30.43], [-1.25, 1.42, 29.58], [-2.68, 0.88, 28.69], [-1.89, 2.94, 27.82], [-3.91, 4.02, 48.81], [-0.64, -0.16, 48.1], [-2.07, -0.68, 47.16], [-2.48, 4.54, 46.26], [-2.07, -0.68, 45.35], [-3.5, -1.2, 44.4], [-3.91, 4.02, 43.67], [-0.64, -0.16, 41.84], [-3.91, 4.02, 41.07], [-2.88, -2.77, 40.05], [-2.07, -0.68, 39.29], [-2.47, 4.55, 37.45], [-2.07, -0.68, 36.72], [-0.63, -0.16, 35.76], [-3.9, 4.02, 34.85], [-3.5, -1.2, 33.95], [-2.07, -0.68, 32.99], [-2.47, 4.55, 32.26], [-2.06, -0.69, 30.41], [-2.47, 4.53, 29.58], [-3.93, 4.01, 28.67], [-0.67, -0.16, 27.88], [-5.54, -0.16, 48.81], [-4.72, 1.93, 48.1], [-6.15, 1.41, 47.16], [-4.11, 0.36, 46.26], [-6.16, 1.41, 45.35], [-7.59, 0.89, 44.4], [-5.54, -0.16, 43.67], [-4.72, 1.93, 41.84], [-5.54, -0.15, 41.07], [-6.97, -0.68, 40.05], [-6.15, 1.41, 39.29], [-4.11, 0.37, 37.45], [-6.15, 1.41, 36.72], [-4.72, 1.93, 35.76], [-5.54, -0.16, 34.85], [-7.58, 0.89, 33.95], [-6.15, 1.41, 32.99], [-4.11, 0.37, 32.27], [-6.14, 1.41, 30.42], [-4.09, 0.36, 29.64], [-5.51, -0.15, 28.69], [-4.71, 1.93, 27.92], [-4.32, -3.29, 48.81], [-3.5, -1.2, 48.1], [-4.93, -1.73, 47.16], [-2.88, -2.77, 46.26], [-4.93, -1.72, 45.35], [-6.36, -2.25, 44.4], [-4.31, -3.29, 43.67], [-3.5, -1.2, 41.84], [-4.31, -3.29, 41.07], [-5.74, -3.81, 40.05], [-4.93, -1.72, 39.29], [-2.88, -2.77, 37.45], [-4.93, -1.72, 36.72], [-3.5, -1.2, 35.76], [-4.31, -3.29, 34.85], [-6.36, -2.25, 33.95], [-4.93, -1.72, 32.99], [-2.88, -2.77, 32.27], [-4.92, -1.71, 30.42], [-2.89, -2.76, 29.62], [-4.32, -3.28, 28.71], [-3.5, -1.18, 27.83]], "largest_force_eV_per_A": 0.061}, "notes_on_the_results": {"warnings": ["The joined cell has rearranged, moving an atom of F in Li₂ZrF₆ by 2.3 Å, and another search could end elsewhere."]}, "run_times": ["structure search with the learned potential PET-MAD and D3 (240 atoms): 445 s on 16 vCPUs (AMD EPYC).", "r²SCAN+rVV10 potentials and edges of a bulk crystal in our DFT code (9 atoms): 6 s on 16 vCPUs (AMD EPYC).", "HSE06 band edges of a bulk crystal in our DFT code (9 atoms): 6 s on 16 vCPUs (AMD EPYC).", "r²SCAN+rVV10 relaxation of a slab in our DFT code, 7 runs (108 to 240 atoms): 78 to 4,076 s each on 16 vCPUs (Intel Xeon).", "r²SCAN+rVV10 single point of a slab in our DFT code, 2 runs (240 atoms): 304 to 433 s each on 60 vCPUs (AMD EPYC, Intel Xeon).", "r²SCAN+rVV10 single point of a slab in our DFT code, 3 runs (108 to 132 atoms): 112 to 662 s each on 16 vCPUs (Intel Xeon)."]}